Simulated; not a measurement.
{"material": "Fd-3m TiW(110) [bcc (110)] on F-43m SiGe(110)", "family": "metals on semiconductors and insulators", "design": {"substrate": "SiGe", "film": "TiW", "fit": 1}, "method": "One abrupt interface between two stoichiometric slabs in vacuum, at 0 K, with the film strained to the substrate. Indices are on the axes of each space group's standard setting. Each crystal was relaxed beforehand in r²SCAN+rVV10 in VASP. The learned potential PET-MAD ranked its faces and endings, and with D3 chose the arrangement, and but for magnetic metals and some other magnets set the film's thinning and inner displacements and each slab's far face, which DFT holds as they are. r²SCAN+rVV10 in our DFT code (PAW, 480 eV, dipole correction) relaxed up to 6 Å on each side of the interface, and the same atoms of each slab alone, for up to three pairs of endings. The values are those of the pair with the highest work of separation less the cost of its two cuts, which is the potential's less what the bare slabs gain in DFT. Band edges are those of the unstrained bulk crystals in HSE06, plus any spin–orbit shift from r²SCAN in VASP, lined up by the atoms' potentials in each slab's middle, and followed to the interface along any field there.", "check_against_measurements": {"summary": "The barriers were compared with published measurements on 249 pairs, whatever face was measured and with a pair's two barriers related by its measured gap, and were 0.45 eV off for electrons and 0.53 for holes (root mean square), with the largest misses on wide gaps. Their differences between two substrates under one metal beat predicting none, though for electrons only narrowly without the gaps of over 5 eV, but those between two metals on one substrate didn't: they were 0.44 eV off against 0.38, though 70% of those measured at 0.2 eV or more had the right sign. The works were compared with those of 62 pairs, mostly from liquid drops on ceramics or glass and then raised by 28% (the median by which the solid metals' calculated surface energies exceed their liquids' measured surface tensions), and were 0.76 J/m² too high on average, most of all on nitrides, SiC and diamond, and their differences were worse than predicting none (1.04 against 0.54 J/m²). The dipole is unchecked. Where two metals' barriers were calculated to differ by 0.65 eV or more, the measured difference was typically a third of that, so a ranking of metals is the calculation's, and may not hold in real contacts. The 25 electron barriers that were calculated at 0.6 eV or less, with 1.5 eV or more for holes, were 0.5 eV too low on average. About a fifth of the library was added after this comparison: most of its magnets, ordered alloys and semimetals, every crystal of over 24 atoms, and those with Pr, Nd or a noble gas. Eleven electron barriers with those metals, seven of them Cr's, were then 0.77 eV off, or 0.43 without Cr on BN, which was 2.2 eV too low. Three more were stopped unfinished.", "properties": {"electron barrier": {"bar": "missed, with an error in a change of substrate of 0.63 eV, against a bar of 0.40 and 1.31 for predicting no change", "least_change_taken_as_resolved": "0.65 eV"}, "hole barrier": {"bar": "missed, with an error in a change of substrate of 0.80 eV, against a bar of 0.40 and 1.71 for predicting no change", "least_change_taken_as_resolved": "0.8 eV"}}, "failed": {"a barrier's change between two metals on one substrate": "an error of 0.44 eV, against a bar of 0.40 and 0.38 for predicting no change", "work of separation": "an error in a change of 1.04 J/m², against a bar of 0.45 and 0.54 for predicting no change"}}, "known_limit": "Against measurements of liquid metals on crystals with a gap, this method's works of separation did worse than predicting no change. They are those of ideal, clean faces, and can be many times the measured ones, above all on diamond, SiC and nitrides. Our DFT code often warns that a k-mesh, which is shifted off Γ, lacks the crystal's symmetry. For 107 bulk crystals with that warning, the HSE06 gaps were within 0.1 eV of VASP's. Its effect on the slabs is untested.", "warnings": ["TiW is a small ordered cell, which stands for a crystal whose mixed atoms are usually disordered.", "Nothing tests how far the two crystals would react in time, or whether this interface could be grown. Other faces, endings or oxygen contents can give very different values."], "caution": "Some of these results are doubtful; see the notes after them.", "substrate": {"formula": "SiGe", "space_group": "F-43m", "lattice_lengths_A": [5.53, 5.53, 5.53], "face": "(110)", "cells_in_the_ending": 1, "outer_planes_before_relaxing": "SiGe, SiGe at 2.0 Å", "on_the_relaxed_bare_face": "each element's outermost atom lies at a depth of 0.0 Å for Ge and 0.8 Å for Si", "hse06_gap_eV": 1.01, "r2scan_rvv10_gap_without_spin_orbit_coupling_eV": 0.72, "spin_orbit_coupling_included": true, "bare_ionisation_energy_eV": 5.17, "bare_electron_affinity_eV": 4.16}, "film": {"formula": "TiW", "space_group": "Fd-3m", "lattice_lengths_A": [6.341, 6.341, 6.341], "face": "(110)", "cells_in_the_ending": 1, "outer_planes_before_relaxing": "Ti₂W₂, Ti₂W₂ at 2.2 Å", "on_the_relaxed_bare_face": "each element's outermost atom lies at a depth of 0.0 Å for Ti and 0.2 Å for W", "note": "The lattice lengths are the unstrained crystal's, and the bare levels the strained film's.", "bare_work_function_eV": 4.61}, "fit": "3 cells of TiW(110) on 4 of SiGe(110), with [1-1-2] along [1-10], in 86.5 Å² and 176 atoms; the film is strained by +0.7% and +0.7% in the plane and −0.8% along its normal", "values": {"electron_barrier_eV": 0.7, "hole_barrier_eV": 0.31, "work_of_separation_J_per_m2": 3.45, "shortest_distance_across_A": 2.45, "interface_dipole_eV": -0.25}, "standard_errors": {}, "definitions": {"electron_barrier_eV": "The substrate's conduction edge less the Fermi level.", "hole_barrier_eV": "The Fermi level less the substrate's valence edge.", "work_of_separation_J_per_m2": "The energy to part the interface into two relaxed slabs, with the film still strained.", "shortest_distance_across_A": "The shortest distance between an atom of the substrate and one of the film.", "interface_dipole_eV": "How far joining raises the film's levels against the substrate's, from where a common vacuum level puts them."}, "search": ["the learned potential PET-MAD, with D3's dispersion, relaxed 32 placings, and has a work of separation of 3.58 J/m² for this one", "SiGe ends, before relaxing and in one cell of its face, in SiGe, SiGe at 2.0 Å", "TiW ends, before relaxing and in one cell of its face, in Ti₂W₂, Ti₂W₂ at 2.2 Å", "TiW's indices are on its ordered cell's axes, and its (110) is the (110) face of its parent bcc", "the far face of SiGe, away from the interface, is capped with hydrogen, which the count of atoms includes"], "other_endings": [], "bonding": "shortest distance across 2.45 Å (W–Si, the film's atom first); contacts within 1.17 times their covalent radii and 0.7 Å of both atoms' shortest: W–Si 6.9 per nm² at 2.45–2.69 Å, Ti–Ge 8.1 per nm² at 2.49–3.23 Å, Ti–Si 8.1 per nm² at 2.54–2.96 Å, W–Ge 6.9 per nm² at 2.54–2.94 Å", "structure": {"cell_A": [[7.821, 0.0, 0.0], [0.0, 11.061, 0.0], [0.0, 0.0, 50.4]], "symbols": "Ge Si Ge Si Ge Si Ge Si Ge Si Ge Si Ge Si Ge Si Ge Si Ge Si Ge Si Ge Si H H Ge Si Ge Si Ge Si Ge Si Ge Si Ge Si Ge Si Ge Si Ge Si Ge Si Ge Si Ge Si H H Ge Si Ge Si Ge Si Ge Si Ge Si Ge Si Ge Si Ge Si Ge Si Ge Si Ge Si Ge Si H H Ge Si Ge Si Ge Si Ge Si Ge Si Ge Si Ge Si Ge Si Ge Si Ge Si Ge Si Ge Si H H Ti Ti W W Ti Ti W W Ti Ti W W Ti Ti W W Ti Ti W W Ti Ti W W Ti Ti W W Ti Ti W W Ti Ti W W Ti Ti W W Ti Ti W W Ti Ti W W Ti Ti W W Ti Ti W W Ti Ti W W Ti Ti W W Ti Ti W W Ti Ti W W", "substrate_atoms": 104, "positions_from_the_learned_potential_A": [[1.96, 2.75, 8.48], [3.92, 1.4, 8.47], [0.01, 0.0, 10.4], [1.96, 4.15, 10.4], [1.96, 2.77, 12.36], [0.0, 1.38, 12.35], [0.0, 0.0, 14.31], [1.96, 4.15, 14.31], [1.96, 2.77, 16.26], [0.0, 1.38, 16.26], [0.0, 5.53, 18.22], [1.96, 4.15, 18.22], [1.96, 2.77, 20.18], [0.0, 1.38, 20.18], [0.0, 0.0, 22.13], [1.96, 4.15, 22.13], [1.96, 2.77, 24.09], [0.0, 1.38, 24.09], [7.8, 0.05, 26.05], [1.95, 4.16, 26.04], [1.91, 2.7, 27.93], [7.69, 1.49, 27.98], [0.01, 0.21, 29.96], [1.94, 3.44, 30.17], [1.96, 3.64, 7.23], [3.92, 0.52, 7.26], [1.96, 8.28, 8.48], [3.92, 6.93, 8.47], [0.01, 5.53, 10.4], [1.96, 9.68, 10.4], [1.96, 8.3, 12.36], [0.0, 6.91, 12.35], [0.0, 5.53, 14.31], [1.96, 9.68, 14.31], [1.96, 8.3, 16.26], [0.0, 6.91, 16.26], [0.0, 11.06, 18.22], [1.96, 9.68, 18.22], [1.96, 8.3, 20.18], [0.0, 6.91, 20.18], [0.0, 5.53, 22.13], [1.96, 9.68, 22.13], [1.96, 8.3, 24.09], [0.0, 6.91, 24.09], [7.82, 5.53, 26.05], [1.9, 9.67, 26.07], [1.96, 8.2, 27.97], [0.02, 6.73, 28.12], [7.45, 5.1, 29.99], [2.27, 9.04, 30.18], [1.96, 9.17, 7.23], [3.92, 6.05, 7.26], [5.87, 2.75, 8.48], [0.01, 1.4, 8.47], [3.92, 0.0, 10.4], [5.87, 4.15, 10.4], [5.87, 2.77, 12.36], [3.91, 1.38, 12.35], [3.91, 0.0, 14.31], [5.87, 4.15, 14.31], [5.87, 2.77, 16.26], [3.91, 1.38, 16.26], [3.91, 5.53, 18.22], [5.87, 4.15, 18.22], [5.87, 2.77, 20.18], [3.91, 1.38, 20.18], [3.91, 0.0, 22.13], [5.87, 4.15, 22.13], [5.87, 2.77, 24.09], [3.91, 1.38, 24.09], [3.91, 11.0, 26.0], [5.87, 4.14, 26.05], [5.68, 2.88, 28.07], [3.87, 1.33, 27.91], [4.12, 0.16, 29.93], [4.77, 4.1, 30.08], [5.87, 3.64, 7.23], [0.01, 0.52, 7.26], [5.87, 8.28, 8.48], [0.01, 6.93, 8.47], [3.92, 5.53, 10.4], [5.87, 9.68, 10.4], [5.87, 8.3, 12.36], [3.91, 6.91, 12.35], [3.91, 5.53, 14.31], [5.87, 9.68, 14.31], [5.87, 8.3, 16.26], [3.91, 6.91, 16.26], [3.91, 11.06, 18.22], [5.87, 9.68, 18.22], [5.87, 8.3, 20.18], [3.91, 6.91, 20.18], [3.91, 5.53, 22.13], [5.87, 9.68, 22.13], [5.87, 8.3, 24.09], [3.91, 6.91, 24.09], [3.93, 5.51, 26.03], [5.91, 9.69, 26.0], [6.01, 8.32, 27.93], [4.0, 7.02, 27.86], [4.3, 6.63, 30.15], [6.14, 9.6, 29.98], [5.87, 9.17, 7.23], [0.01, 6.05, 7.26], [4.54, 6.73, 43.17], [4.51, 9.52, 43.17], [1.93, 0.29, 42.99], [1.91, 8.59, 42.99], [3.22, 10.43, 40.91], [0.62, 9.51, 40.91], [3.23, 7.66, 40.95], [5.82, 8.59, 40.95], [4.53, 6.74, 38.7], [4.53, 9.51, 38.7], [1.92, 0.29, 38.7], [1.92, 8.58, 38.7], [3.22, 10.43, 36.47], [0.6, 9.51, 36.47], [3.21, 7.66, 36.49], [5.82, 8.58, 36.49], [4.52, 6.69, 34.3], [4.51, 9.5, 34.29], [1.91, 0.32, 34.27], [1.87, 8.61, 34.28], [3.16, 10.41, 32.11], [0.5, 9.58, 31.95], [3.16, 7.65, 32.15], [5.75, 8.48, 32.16], [7.15, 10.42, 43.17], [7.11, 2.15, 43.17], [4.53, 3.97, 42.99], [4.51, 1.21, 42.99], [5.83, 3.06, 40.91], [3.22, 2.13, 40.91], [5.84, 0.28, 40.95], [0.61, 1.22, 40.95], [7.13, 10.43, 38.7], [7.13, 2.13, 38.7], [4.53, 3.98, 38.7], [4.53, 1.21, 38.7], [5.84, 3.05, 36.47], [3.24, 2.13, 36.47], [5.83, 0.28, 36.48], [0.62, 1.22, 36.48], [7.13, 10.43, 34.24], [7.15, 2.14, 34.26], [4.56, 3.95, 34.22], [4.54, 1.2, 34.21], [5.98, 2.96, 31.98], [3.34, 2.1, 31.92], [5.83, 0.23, 32.03], [0.69, 1.35, 32.13], [1.94, 3.04, 43.17], [1.9, 5.83, 43.17], [7.14, 7.66, 42.99], [7.12, 4.9, 42.99], [0.62, 6.74, 40.91], [5.83, 5.82, 40.91], [0.62, 3.97, 40.95], [3.22, 4.9, 40.95], [1.92, 3.05, 38.7], [1.92, 5.82, 38.7], [7.13, 7.66, 38.7], [7.13, 4.9, 38.7], [0.61, 6.75, 36.47], [5.83, 5.81, 36.49], [0.62, 3.98, 36.49], [3.23, 4.89, 36.47], [1.98, 3.06, 34.27], [1.91, 5.83, 34.23], [7.13, 7.65, 34.25], [7.13, 4.9, 34.28], [0.59, 6.84, 31.93], [5.87, 5.76, 32.02], [0.67, 4.04, 32.15], [3.25, 4.88, 32.02]], "relaxed_positions_A": [[1.96, 2.75, 8.48], [3.92, 1.4, 8.47], [0.01, 0.0, 10.4], [1.96, 4.15, 10.4], [1.96, 2.77, 12.36], [0.0, 1.38, 12.35], [0.0, 0.0, 14.31], [1.96, 4.15, 14.31], [1.96, 2.77, 16.26], [0.0, 1.38, 16.26], [0.0, 5.53, 18.22], [1.96, 4.15, 18.22], [1.96, 2.77, 20.18], [0.0, 1.38, 20.18], [0.0, 0.0, 22.13], [1.96, 4.15, 22.13], [1.96, 2.77, 24.09], [0.0, 1.38, 24.09], [7.8, 0.06, 26.06], [1.96, 4.17, 26.04], [1.93, 2.71, 27.92], [7.72, 1.47, 28.02], [0.09, 0.14, 29.98], [2.0, 3.54, 30.14], [1.96, 3.64, 7.23], [3.92, 0.52, 7.26], [1.96, 8.28, 8.48], [3.92, 6.93, 8.47], [0.01, 5.53, 10.4], [1.96, 9.68, 10.4], [1.96, 8.3, 12.36], [0.0, 6.91, 12.35], [0.0, 5.53, 14.31], [1.96, 9.68, 14.31], [1.96, 8.3, 16.26], [0.0, 6.91, 16.26], [0.0, 11.06, 18.22], [1.96, 9.68, 18.22], [1.96, 8.3, 20.18], [0.0, 6.91, 20.18], [0.0, 5.53, 22.13], [1.96, 9.68, 22.13], [1.96, 8.3, 24.09], [0.0, 6.91, 24.09], [7.81, 5.54, 26.05], [1.89, 9.67, 26.07], [1.92, 8.2, 27.98], [-0.02, 6.72, 28.13], [7.46, 5.09, 30.02], [2.23, 9.0, 30.19], [1.96, 9.17, 7.23], [3.92, 6.05, 7.26], [5.87, 2.75, 8.48], [0.01, 1.4, 8.47], [3.92, 0.0, 10.4], [5.87, 4.15, 10.4], [5.87, 2.77, 12.36], [3.91, 1.38, 12.35], [3.91, 0.0, 14.31], [5.87, 4.15, 14.31], [5.87, 2.77, 16.26], [3.91, 1.38, 16.26], [3.91, 5.53, 18.22], [5.87, 4.15, 18.22], [5.87, 2.77, 20.18], [3.91, 1.38, 20.18], [3.91, 0.0, 22.13], [5.87, 4.15, 22.13], [5.87, 2.77, 24.09], [3.91, 1.38, 24.09], [3.91, 10.98, 26.0], [5.88, 4.14, 26.04], [5.72, 2.91, 28.09], [3.91, 1.36, 27.88], [4.12, 0.22, 29.93], [4.6, 4.0, 30.1], [5.87, 3.64, 7.23], [0.01, 0.52, 7.26], [5.87, 8.28, 8.48], [0.01, 6.93, 8.47], [3.92, 5.53, 10.4], [5.87, 9.68, 10.4], [5.87, 8.3, 12.36], [3.91, 6.91, 12.35], [3.91, 5.53, 14.31], [5.87, 9.68, 14.31], [5.87, 8.3, 16.26], [3.91, 6.91, 16.26], [3.91, 11.06, 18.22], [5.87, 9.68, 18.22], [5.87, 8.3, 20.18], [3.91, 6.91, 20.18], [3.91, 5.53, 22.13], [5.87, 9.68, 22.13], [5.87, 8.3, 24.09], [3.91, 6.91, 24.09], [3.94, 5.51, 26.02], [5.91, 9.68, 26.02], [5.97, 8.32, 27.99], [3.97, 7.01, 27.87], [4.22, 6.48, 30.14], [6.07, 9.63, 30.03], [5.87, 9.17, 7.23], [0.01, 6.05, 7.26], [4.55, 6.72, 43.18], [4.52, 9.51, 43.18], [1.94, 0.28, 43.0], [1.92, 8.58, 43.0], [3.23, 10.42, 40.92], [0.63, 9.5, 40.92], [3.24, 7.65, 40.96], [5.83, 8.58, 40.96], [4.54, 6.73, 38.71], [4.54, 9.5, 38.71], [1.93, 0.28, 38.71], [1.93, 8.57, 38.71], [3.23, 10.42, 36.47], [0.61, 9.52, 36.49], [3.23, 7.65, 36.51], [5.83, 8.58, 36.51], [4.53, 6.7, 34.29], [4.53, 9.49, 34.26], [1.93, 0.3, 34.27], [1.89, 8.61, 34.27], [3.17, 10.44, 32.07], [0.49, 9.56, 31.96], [3.18, 7.66, 32.13], [5.77, 8.42, 32.21], [7.16, 10.41, 43.18], [7.12, 2.14, 43.18], [4.54, 3.96, 43.0], [4.53, 1.2, 43.0], [5.84, 3.05, 40.92], [3.23, 2.12, 40.92], [5.85, 0.27, 40.96], [0.62, 1.21, 40.96], [7.14, 10.42, 38.71], [7.14, 2.12, 38.71], [4.54, 3.97, 38.71], [4.54, 1.2, 38.71], [5.85, 3.03, 36.47], [3.27, 2.11, 36.47], [5.84, 0.27, 36.49], [0.62, 1.21, 36.49], [7.13, 10.42, 34.22], [7.14, 2.13, 34.25], [4.56, 3.96, 34.26], [4.55, 1.2, 34.21], [5.98, 2.99, 31.98], [3.36, 2.13, 31.93], [5.85, 0.31, 32.07], [0.68, 1.35, 32.15], [1.95, 3.03, 43.18], [1.91, 5.82, 43.18], [7.15, 7.65, 43.0], [7.13, 4.89, 43.0], [0.63, 6.73, 40.92], [5.84, 5.81, 40.92], [0.63, 3.96, 40.96], [3.23, 4.89, 40.96], [1.93, 3.04, 38.71], [1.93, 5.81, 38.71], [7.14, 7.65, 38.71], [7.14, 4.89, 38.71], [0.62, 6.74, 36.47], [5.83, 5.81, 36.5], [0.63, 3.96, 36.51], [3.23, 4.89, 36.49], [1.98, 3.04, 34.27], [1.92, 5.81, 34.25], [7.14, 7.64, 34.28], [7.14, 4.9, 34.29], [0.65, 6.84, 31.98], [5.87, 5.74, 32.02], [0.68, 4.03, 32.16], [3.22, 4.91, 32.11]], "largest_force_eV_per_A": 0.038}, "notes_on_the_results": {"warnings": ["Alone, the slab of SiGe has states deep in its gap, as a face that isn't fully reconstructed does. Its bare levels, the dipole and the work may therefore be far from a real surface's, and so may the line-up where the crystals hardly bond.", "The joined cell has rearranged, moving an atom of Si in SiGe by 1.3 Å, and another search could end elsewhere."]}, "run_times": ["structure search with the learned potential PET-MAD and D3 (176 atoms): 251 s on 16 vCPUs (Intel Xeon).", "r²SCAN+rVV10 potentials and edges of a bulk crystal in our DFT code (2 atoms): 3 s on 16 vCPUs (AMD EPYC).", "HSE06 band edges of a bulk crystal in our DFT code (2 atoms): 4 s on 16 vCPUs (AMD EPYC).", "r²SCAN+rVV10 relaxation of a slab in our DFT code, 3 runs (72 to 176 atoms): 108 to 534 s each on 16 vCPUs (Intel Xeon).", "r²SCAN+rVV10 single point of a slab in our DFT code (176 atoms): 458 s on 60 vCPUs (Intel Xeon).", "r²SCAN+rVV10 single point of a slab in our DFT code, 2 runs (72 to 104 atoms): 94 to 182 s each on 16 vCPUs (AMD EPYC, Intel Xeon)."]}